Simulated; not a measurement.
{"reaction": "NbBr5 + SiH4 → Nb(SiH3)Br4 + HBr", "what": "Silylation in the gas: the SiH3 of SiH4 takes the place of Br on Nb, and that leaves with its H.", "about": "One reaction of two uncharged molecules in the gas. The first is a precursor for atomic layer or chemical vapour deposition, a fragment of one or the product of its earlier exchanges, and the other a co-reactant, etchant, by-product or radical that it may meet. Such reactions run where doses overlap, and are only analogues of those on a surface. The reaction was listed by rule, so the same pair may react faster in another way, and its molecules may never have been made. Each is taken as a monomer, though some, such as BH3 and many of Al's, dimerise. Formulas show which atoms are joined, and no multiple bonds.", "method": {"program": "PySCF 2.15.1, in Gaussian basis sets with density fitting. Elements beyond Kr have scalar-relativistic core potentials, and lighter ones no relativity.", "search": "The learned potential OrbMol-v2 searched each molecule's shapes, conformers and spins. It sought the path from random guesses with the bonds half made, and by drawing the free molecules together, and followed each saddle down on both sides. Isomers of one complex are taken to interconvert freely.", "structures": "The lowest few forms of each molecule and the lowest path's saddles were relaxed in ωB97X-D3(BJ), in def2-TZVP with def2-SVP on C and H. So were that path's intermediates, and the reactants' complex and the deepest one where the potential binds them by over 34 kJ/mol, in one whole spin. That functional also gave the harmonic vibrations (by finite differences), the dipoles, the Mayer bond orders and the Hirshfeld charges, whose free atoms are spherical, spin-restricted Hartree–Fock ones.", "energies": "Single points on those structures in def2-TZVPD, with no counterpoise correction. ωB97M-V is the main method, and each molecule has the spin that is lowest in it. Open shells are unrestricted, and so is a singlet saddle, pair's complex or molecule with a partly filled d shell, where ωB97X-D3(BJ) finds that lower. Those states were tested for stability only in that functional, from which the others start. The d⁰ molecules of Cr, Ru and Os were tested too, unless a doubt says otherwise, but are taken as open shells only where all four functionals prefer that by 8 kJ/mol or more, since exact exchange favours it. Other singlet molecules are restricted and untested. r²SCAN has no exact exchange, and usually puts barriers too low. Spin–orbit coupling is left out, but for the levels of free O, OH and halogen atoms, which are from separate first-order PBE0 runs in our DFT code.", "CCSD(T)": "On restricted Hartree–Fock orbitals with a frozen core, in def2-TZVPP, plus MP2's change on going to def2-QZVPP. It isn't extrapolated to a complete basis. Transition metals' outer s and p shells, and the d shells of Ga to Br and In to I, are correlated in these valence bases with no counterpoise correction, which overbinds their saddles and complexes (by up to 26 kJ/mol, or 39%, in a few tests in MP2).", "thermal_terms": "Ideal gases at 1 bar, of rigid rotors with unscaled harmonic vibrations, each in one conformer. The entropy of modes under about 100 cm⁻¹ is damped by Grimme's formula. All the methods share these terms.", "rates": "Transition-state theory from the free reactants over each saddle, with Eckart's tunnelling. That is in series with their meeting, as hard spheres 5 Å across, and with the products' parting, by detailed balance with such a meeting (or for a single product, with its falling apart at kT/h). They're forward rates, in the limit of high pressure, with any complex in a steady state. An error of 10 kJ/mol changes one eightfold at 300 °C. The shared entropies' error can be tenfold too, and isn't in the spread."}, "known_errors": ["Against measurements on small molecules, ωB97M-V missed three of our five marks. Its reaction enthalpies are off by 7 kJ/mol on average (8%) in 27 cases with no transition metal, which passed, and by 20 (24%) in 14 with one, which missed. Its 16 rates of abstraction are off threefold on average, which passed. Its 12 other rates are off twentyfold, and their changes between like cases by 106%, which missed. The worst are its only two of transition metals: Ti(NMe2)4 with NH3 is ten million times too slow, for no known reason, and Fe(CO)4 with H2, which changes spin, 20,000 times too fast. Its 20 activation energies are off by 7 kJ/mol (42%), which missed. In that order CCSD(T), which lacks that Ti case, is off by 6%, 16%, elevenfold, eightfold and 21%. Four more cases have no calculated rate. Nearly all the rates are of silanes and germanes, and none is of Mo, W, Ru, Rh or Ir, nor of an exchange between centres, a silylation, an addition to an oxo or a transfer of O.", "In 47 random cases with a rate, most of them small, a separate search from other random starts gave one over ten times higher in 1 (2%), by 300,000 times, and over ten times lower in 2.", "DFT refines only the potential's lowest saddle for a stage, unless that fails. "], "molecules": {"NbBr5": {"spin": "singlet", "reacting_bonds": ["Nb–Br 2.45 Å, order 1.16"], "charges_e": ["Nb +0.61"], "dipole_D": 0.01, "symmetry_number": 6}, "SiH4": {"spin": "singlet", "reacting_bonds": ["H–Si 1.48 Å, order 0.96"], "dipole_D": 0.0, "symmetry_number": 12}, "Nb(SiH3)Br4": {"spin": "singlet", "reacting_bonds": ["Nb–Si 2.60 Å, order 0.94"], "charges_e": ["Nb +0.53"], "dipole_D": 0.45, "symmetry_number": 2}, "HBr": {"spin": "singlet", "reacting_bonds": ["H–Br 1.42 Å, order 0.99"], "dipole_D": 0.95, "symmetry_number": 1}}, "reaction_enthalpy_at_298_K_kJ_mol": {"ωB97M-V": 78.1, "PW6B95-D3(BJ)": 89.4, "PBE0-D3(BJ)": 83.5, "r²SCAN-D4": 101.9, "CCSD(T)": 86.5, "range": "23.8 kJ/mol, 27% of their mean size", "signs": "agree"}, "of_which_zero_point_kJ_mol": -1.7, "reaction_entropy_at_298_K_J_mol_K": 14.0, "ωB97M-V_reaction_free_energy_at_1_bar_kJ_mol": {"100 °C": 73.1, "200 °C": 71.7, "300 °C": 70.2, "400 °C": 68.6}, "paths": [{"whole_spin": "singlet", "tries": 192, "path": "The lowest found. A lower one may exist.", "stages": [{"saddle_between": "the reactants' complex and the products' complex, by descents in DFT", "imaginary_mode_cm-1": "77i", "enthalpy_over_the_free_reactants_at_298_K_kJ_mol": {"ωB97M-V": 107.1, "PW6B95-D3(BJ)": 101.8, "PBE0-D3(BJ)": 93.6, "r²SCAN-D4": 109.2, "range": "15.6 kJ/mol, 15% of their mean size", "signs": "agree"}, "of_which_zero_point_kJ_mol": 0.1, "entropy_at_298_K_J_mol_K": -142.3, "parting": ["Nb–Br 3.14 Å, order 0.37", "H–Si 2.03 Å, order 0.09"], "forming": ["Nb–Si 2.65 Å, order 0.88", "H–Br 1.49 Å, order 0.71"], "charge_on_the_first_reactants_atoms_e": 0.02, "structure_Å": "Nb 0.00 0.00 0.00; Br 1.96 -1.00 -0.94; Br -0.62 -1.90 1.39; Br -0.40 1.56 -1.83; Br 0.89 1.50 1.67; Br -2.51 1.37 1.30; Si -2.10 -1.03 -1.24; H -1.07 -1.80 -2.00; H -2.25 0.36 0.23; H -3.00 -1.95 -0.51; H -2.89 -0.18 -2.17"}]}], "rates": {"°C": [100, 200, 300, 400], "log10_rate_constant_cm3_per_molecule_and_s": {"ωB97M-V": [-28.9, -25.5, -23.3, -21.7], "PW6B95-D3(BJ)": [-28.1, -24.9, -22.8, -21.3], "PBE0-D3(BJ)": [-27.0, -24.0, -22.1, -20.6], "r²SCAN-D4": [-29.2, -25.7, -23.5, -21.9], "range": [2.2, 1.7, 1.4, 1.3]}, "ωB97M-V_log10_chance_per_collision": [-19.5, -16.2, -14.0, -12.4], "ωB97M-V_limited_at_300_°C_by": "a saddle", "ωB97M-V_tunnelling_factor_at_the_highest_saddle": [1.0, 1.0, 1.0, 1.0]}, "run_times": ["search over shapes, conformers and spins, with the learned potential OrbMol-v2, 4 runs (2 to 9 atoms): 13 to 24 s each on 4 vCPUs (AMD EPYC, Intel Xeon).", "ωB97X-D3(BJ) relaxations and vibrations, and single points in four functionals, in PySCF, 2 runs (6 to 9 atoms): 945 to 955 s each on 8 vCPUs (AMD EPYC).", "ωB97X-D3(BJ) relaxations and vibrations, and single points in four functionals, in PySCF, 2 runs (2 to 5 atoms): 10 to 24 s each on 4 vCPUs (AMD EPYC).", "search for a reaction's path, with the learned potential OrbMol-v2, 2 runs (11 atoms): 233 to 357 s each on 16 vCPUs (AMD EPYC).", "ωB97X-D3(BJ) saddle search and vibrations, and single points in four functionals, in PySCF (11 atoms): 4,177 s on 16 vCPUs (AMD EPYC).", "CCSD(T) in a triple-zeta basis, and MP2 in that and a quadruple-zeta one, in PySCF, 2 runs (6 to 9 atoms): 1,318 to 1,935 s each on 32 vCPUs (AMD EPYC).", "CCSD(T) in a triple-zeta basis, and MP2 in that and a quadruple-zeta one, in PySCF, 2 runs (2 to 5 atoms): 6 to 38 s each on 4 vCPUs (AMD EPYC)."]}